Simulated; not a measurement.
{"reaction": "Cu(Me-amd) + HI → CuI + HMe-amd", "what": "Protolysis in the gas: the I of HI takes the place of Me-amd on Cu, and that leaves with its H.", "abbreviations": {"HMe-amd": "N,N'-dimethylacetamidine, C4H10N2", "Me-amd": "N,N'-dimethylacetamidinate, C4H9N2"}, "about": "One reaction of two uncharged molecules in the gas. The first is a precursor for atomic layer or chemical vapour deposition, a fragment of one or the product of its earlier exchanges, and the other a co-reactant, etchant, by-product or radical that it may meet. Such reactions run where doses overlap, and are only analogues of those on a surface. The reaction was listed by rule, so the same pair may react faster in another way, and its molecules may never have been made. Each is taken as a monomer, though some, such as BH3 and many of Al's, dimerise. Formulas show which atoms are joined, and no multiple bonds.", "method": {"program": "PySCF 2.15.1, in Gaussian basis sets with density fitting. Elements beyond Kr have scalar-relativistic core potentials, and lighter ones no relativity.", "search": "The learned potential OrbMol-v2 searched each molecule's shapes, conformers and spins. It sought the path from random guesses with the bonds half made, and by drawing the free molecules together, and followed each saddle down on both sides. Isomers of one complex are taken to interconvert freely.", "structures": "The lowest few forms of each molecule and the lowest path's saddles were relaxed in ωB97X-D3(BJ), in def2-TZVP with def2-SVP on C and H. So were that path's intermediates, and the reactants' complex and the deepest one where the potential binds them by over 34 kJ/mol, in one whole spin. That functional also gave the harmonic vibrations (by finite differences), the dipoles, the Mayer bond orders and the Hirshfeld charges, whose free atoms are spherical, spin-restricted Hartree–Fock ones.", "energies": "Single points on those structures in def2-TZVPD, with no counterpoise correction. ωB97M-V is the main method, and each molecule has the spin that is lowest in it. Open shells are unrestricted, and so is a singlet saddle, pair's complex or molecule with a partly filled d shell, where ωB97X-D3(BJ) finds that lower. Those states were tested for stability only in that functional, from which the others start. The d⁰ molecules of Cr, Ru and Os were tested too, unless a doubt says otherwise, but are taken as open shells only where all four functionals prefer that by 8 kJ/mol or more, since exact exchange favours it. Other singlet molecules are restricted and untested. r²SCAN has no exact exchange, and usually puts barriers too low. Spin–orbit coupling is left out, but for the levels of free O, OH and halogen atoms, which are from separate first-order PBE0 runs in our DFT code.", "CCSD(T)": "On restricted Hartree–Fock orbitals with a frozen core, in def2-TZVPP, plus MP2's change on going to def2-QZVPP. It isn't extrapolated to a complete basis. Transition metals' outer s and p shells, and the d shells of Ga to Br and In to I, are correlated in these valence bases with no counterpoise correction, which overbinds their saddles and complexes (by up to 26 kJ/mol, or 39%, in a few tests in MP2).", "thermal_terms": "Ideal gases at 1 bar, of rigid rotors with unscaled harmonic vibrations, each in one conformer. The entropy of modes under about 100 cm⁻¹ is damped by Grimme's formula. All the methods share these terms.", "rates": "Transition-state theory from the free reactants over each saddle, with Eckart's tunnelling. That is in series with their meeting, as hard spheres 5 Å across, and with the products' parting, by detailed balance with such a meeting (or for a single product, with its falling apart at kT/h). They're forward rates, in the limit of high pressure, with any complex in a steady state. An error of 10 kJ/mol changes one eightfold at 300 °C. The shared entropies' error can be tenfold too, and isn't in the spread."}, "known_errors": ["Against measurements on small molecules, ωB97M-V missed three of our five marks. Its reaction enthalpies are off by 7 kJ/mol on average (8%) in 27 cases with no transition metal, which passed, and by 20 (24%) in 14 with one, which missed. Its 16 rates of abstraction are off threefold on average, which passed. Its 12 other rates are off twentyfold, and their changes between like cases by 106%, which missed. The worst are its only two of transition metals: Ti(NMe2)4 with NH3 is ten million times too slow, for no known reason, and Fe(CO)4 with H2, which changes spin, 20,000 times too fast. Its 20 activation energies are off by 7 kJ/mol (42%), which missed. In that order CCSD(T), which lacks that Ti case, is off by 6%, 16%, elevenfold, eightfold and 21%. Four more cases have no calculated rate. Nearly all the rates are of silanes and germanes, and none is of Mo, W, Ru, Rh or Ir, nor of an exchange between centres, a silylation, an addition to an oxo or a transfer of O.", "In 47 random cases with a rate, most of them small, a separate search from other random starts gave one over ten times higher in 1 (2%), by 300,000 times, and over ten times lower in 2.", "DFT refines only the potential's lowest saddle for a stage, unless that fails. "], "molecules": {"Cu(Me-amd)": {"spin": "singlet", "reacting_bonds": ["Cu–N 2.03 Å, order 0.47; summed over that group's 2 donor atoms, 0.94"], "charges_e": ["Cu +0.38"], "dipole_D": 0.59, "symmetry_number": 1}, "HI": {"spin": "singlet", "reacting_bonds": ["H–I 1.61 Å, order 0.99"], "dipole_D": 0.51, "symmetry_number": 1}, "CuI": {"spin": "singlet", "reacting_bonds": ["Cu–I 2.37 Å, order 1.04"], "charges_e": ["Cu +0.36"], "dipole_D": 5.15, "symmetry_number": 1}, "HMe-amd": {"spin": "singlet", "reacting_bonds": ["H–N 1.00 Å, order 0.97"], "dipole_D": 2.53, "symmetry_number": 1}}, "reaction_enthalpy_at_298_K_kJ_mol": {"ωB97M-V": -119.0, "PW6B95-D3(BJ)": -120.8, "PBE0-D3(BJ)": -122.9, "r²SCAN-D4": -109.6, "CCSD(T)": -102.1, "range": "20.8 kJ/mol, 18% of their mean size", "signs": "agree"}, "of_which_zero_point_kJ_mol": 17.9, "reaction_entropy_at_298_K_J_mol_K": 13.0, "ωB97M-V_reaction_free_energy_at_1_bar_kJ_mol": {"100 °C": -124.1, "200 °C": -125.7, "300 °C": -127.3, "400 °C": -128.8}, "paths": [{"whole_spin": "singlet", "tries": 64, "path": "The lowest found. A lower one may exist.", "stages": [{"no_barrier": "On the potential the free reactants can fall together into the products' complex with no barrier. ωB97X-D3(BJ) single points at 26 places on that approach, from +2 to -345 kJ/mol over those molecules in their lowest spins, show none over 4 kJ/mol, though one between two of them wouldn't show, and that functional and basis tend to bind more than ωB97M-V does."}], "lowest_complexes_found": [{"what": "the products' complex", "enthalpy_over_the_free_reactants_at_298_K_kJ_mol": {"ωB97M-V": -300.0, "PW6B95-D3(BJ)": -299.1, "PBE0-D3(BJ)": -309.3, "r²SCAN-D4": -317.9, "range": "18.8 kJ/mol, 6% of their mean size", "signs": "agree"}, "entropy_at_298_K_J_mol_K": -151.7, "parting": ["Cu–N 1.93 Å, order 0.58", "H–I 6.21 Å, order 0.00"], "forming": ["Cu–I 2.39 Å, order 0.99", "H–N 1.00 Å, order 0.98"], "charge_on_the_first_reactants_atoms_e": 0.32}, {"what": "the reactants' complex", "enthalpy_over_the_free_reactants_at_298_K_kJ_mol": {"ωB97M-V": -83.5, "PW6B95-D3(BJ)": -94.0, "PBE0-D3(BJ)": -107.2, "r²SCAN-D4": -150.2, "range": "66.7 kJ/mol, 61% of their mean size", "signs": "agree"}, "entropy_at_298_K_J_mol_K": -143.5, "parting": ["Cu–N 1.96 Å, order 0.58; summed over that group's 2 donor atoms, 1.07", "H–I 1.86 Å, order 0.40"], "forming": ["Cu–I 2.46 Å, order 0.78", "H–N 2.90 Å, order 0.00"], "other_bonds_between_the_two": ["Cu–H 1.52 Å, order 0.48"], "charge_on_the_first_reactants_atoms_e": 0.08}]}], "rates": {"no_saddle": "The methods enter only by the reaction's free energy, so their agreement says nothing of the rate's error.", "°C": [100, 200, 300, 400], "log10_rate_constant_cm3_per_molecule_and_s": {"hard spheres": [-9.6, -9.5, -9.5, -9.4]}, "ωB97M-V_log10_chance_per_collision": [0.0, 0.0, 0.0, 0.0], "ωB97M-V_limited_at_300_°C_by": "the reactants' meeting, so this is only a ceiling, and the need to line up can make the real rate far lower"}, "doubts": ["Some of these results are doubtful; see the notes after them."], "notes_on_the_results": {"doubts": ["At 100 °C and 1 bar a complex's free energy in ωB97M-V is 119 kJ/mol under both the free reactants' and the products'. So once collisions have cooled it the pair can be held there, and the products may come far more slowly than this rate, which counts only free reactants."]}, "run_times": ["search over shapes, conformers and spins, with the learned potential OrbMol-v2, 4 runs (2 to 16 atoms): 7 to 63 s each on 4 vCPUs (AMD EPYC, Intel Xeon).", "ωB97X-D3(BJ) relaxations and vibrations, and single points in four functionals, in PySCF, 2 runs (16 atoms): 518 to 1,085 s each on 8 vCPUs (AMD EPYC, Intel Xeon).", "ωB97X-D3(BJ) relaxations and vibrations, and single points in four functionals, in PySCF (2 atoms): 11 s on 4 vCPUs (AMD EPYC).", "ωB97X-D3(BJ) relaxations and vibrations, and single points in four functionals, in PySCF (2 atoms): 67 s on 16 vCPUs (AMD EPYC).", "search for a reaction's path, with the learned potential OrbMol-v2 (18 atoms): 612 s on 16 vCPUs (AMD EPYC).", "ωB97X-D3(BJ) single points along a path, in PySCF (18 atoms): 676 s on 8 vCPUs (AMD EPYC).", "ωB97X-D3(BJ) relaxation of a complex, its vibrations, and single points in four functionals, in PySCF, 2 runs (18 atoms): 1,062 to 1,400 s each on 8 vCPUs (AMD EPYC).", "CCSD(T) in a triple-zeta basis, and MP2 in that and a quadruple-zeta one, in PySCF (16 atoms): 3,527 s on 32 vCPUs (Intel Xeon).", "CCSD(T) in a triple-zeta basis, and MP2 in that and a quadruple-zeta one, in PySCF, 2 runs (2 atoms): 5 to 81 s each on 4 vCPUs (AMD EPYC).", "CCSD(T) in a triple-zeta basis, and MP2 in that and a quadruple-zeta one, in PySCF (16 atoms): 1,722 s on 16 vCPUs (AMD EPYC)."]}